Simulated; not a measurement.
{"series": "Adsorption of AlMe3 on H-ended Ge", "what_changes": "the face", "about": "These values are gathered from the members' own records, and the series may have further members that aren't given here. A pair of members is compared in the methods that have both. The methods disagree on it if two put it in opposite orders, each by more than any stated margin, and it's otherwise too close to tell if one is within that margin. Signs are counted likewise. A percentage is null where the mean size is within the margin. Agreement between methods doesn't show that they're right.", "quantities": [{"quantity": "adsorption energy, in eV", "methods_and_checks": ["Plane-wave PAW DFT, with one adsorbate in a periodic slab's cell. A learned potential proposed the poses, r²SCAN+rVV10 relaxed the best, and the other functionals took its lowest structure, which they relaxed again on metals and left as it was elsewhere, so another form may be lower in them. Each value is for the lowest structure found in which the adsorbate stays whole, counted from the clean slab and the free adsorbate, and is negative for binding. A member that reacted in every start, or in effect in its lowest structure, is missing. Reactions weren't searched for and no barrier was calculated, so a member with no remark on a lower product may be only metastable too. Members can also differ in their cell, as each one's coverage shows, and unlike surfaces in their slab's thickness and in how fully they're ended."], "members": [{"member": "Ge(100)-(2×1), with one H on each dimer atom", "note": "0.8 per nm²; Al partly bonded to the surface's H at 1.98 Å; counted from the monomer, though its vapour can be largely dimers; its class is unchecked against measurements", "r²SCAN+rVV10": -0.58, "rev-vdW-DF2": -0.51, "RPBE-D3": -0.5, "HSE06-D3": -0.71, "ωB97M-V": -0.62}, {"member": "Ge(110), with one H on each top Ge atom", "note": "0.7 per nm²; Al partly bonded to the surface's H at 2.08 Å; counted from the monomer, though its vapour can be largely dimers; its class is unchecked against measurements", "r²SCAN+rVV10": -0.48, "rev-vdW-DF2": -0.45, "RPBE-D3": -0.46, "HSE06-D3": -0.59, "ωB97M-V": -0.5}, {"member": "Ge(111), with one H on each top Ge atom", "note": "0.8 per nm²; Al partly bonded to the surface's H at 2.00 Å; counted from the monomer, though its vapour can be largely dimers; its class is unchecked against measurements", "r²SCAN+rVV10": -0.45, "rev-vdW-DF2": -0.43, "RPBE-D3": -0.45, "HSE06-D3": -0.6, "ωB97M-V": -0.46}], "agreement": {"margin": 0.05, "all methods": {"on_each_member's_sign": {"agree": 3, "disagree": 0}, "on_each_pair's_order": {"agree": 0, "disagree": 0, "too_close_to_tell": 3}}, "rev-vdW-DF2 against r²SCAN+rVV10": {"on_each_member's_sign": {"agree": 3, "disagree": 0}, "on_each_pair's_order": {"agree": 2, "disagree": 0, "too_close_to_tell": 1}, "mean_difference": 0.04, "mean_absolute_difference_as_percent_of_the_mean_size": 7.9, "mean_absolute_difference_in_changes_between_members_as_percent_of_their_mean_size": 38.5}, "RPBE-D3 against r²SCAN+rVV10": {"on_each_member's_sign": {"agree": 3, "disagree": 0}, "on_each_pair's_order": {"agree": 0, "disagree": 0, "too_close_to_tell": 3}, "mean_difference": 0.0333, "mean_absolute_difference_as_percent_of_the_mean_size": 6.6, "mean_absolute_difference_in_changes_between_members_as_percent_of_their_mean_size": 61.5}, "HSE06-D3 against r²SCAN+rVV10": {"on_each_member's_sign": {"agree": 3, "disagree": 0}, "on_each_pair's_order": {"agree": 2, "disagree": 0, "too_close_to_tell": 1}, "mean_difference": -0.13, "mean_absolute_difference_as_percent_of_the_mean_size": 25.8, "mean_absolute_difference_in_changes_between_members_as_percent_of_their_mean_size": 30.8}, "ωB97M-V against r²SCAN+rVV10": {"on_each_member's_sign": {"agree": 3, "disagree": 0}, "on_each_pair's_order": {"agree": 2, "disagree": 0, "too_close_to_tell": 1}, "mean_difference": -0.0233, "mean_absolute_difference_as_percent_of_the_mean_size": 4.6, "mean_absolute_difference_in_changes_between_members_as_percent_of_their_mean_size": 23.1}}}]}